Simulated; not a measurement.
{"formula": "TiPt7Si2", "space_group": "I4/mmm", "property": "orbital make-up of the electronic states", "method": {"name": "r²SCAN, with Löwdin's projections of the states", "program": "our DFT code", "known_error": "In our tests on 61 crystals, our DFT code and VASP agreed within 0.05 eV on a centre and 1 point on a share nine times in ten, but another choice of orbitals often changes a share by 10 to 60% of itself, and typically moves a centre by 0.1 eV, or by 0.3 for an early metal's d and 0.7 for a metal's p."}, "notes": ["Our DFT code projects the states on free atoms' orbitals, made orthogonal by Löwdin's method, and our own script averages over energy, so counts and shares are approximate.", "A shell's centre is the mean energy of the middle 80% of its filled states, over all its element's atoms, and its marks are the means around their 10% and 90% points. Its count includes its share of the bonds, so a formally empty shell has one too.", "Energies are from the Fermi level, and states are counted down to −12 eV, or −17 for Ti 3d and Si 3p. A shell may have gaps between its marks, so its centre is a mean and needn't be a level. Weight in a distant band can pull a mark far out, and the centre too.", "Densities of states are of both spins, and are converged to about 5%, except beside narrow peaks and in dips. Those at the Fermi level are averaged over about 0.1 eV, so beside a steep edge they take in its tail.", "The rest of the states lies in shells that aren't named, such as most elements' outer s, or in no orbital, as between the atoms. Most metals' empty p shells aren't projected on, so their neighbours' counts and shares take in part of that weight.", "These states are calculated without spin–orbit coupling, which would split Pt 5d."], "values": {"filled_shells": {"Ti 3d": {"electrons_per_atom": 2.7, "centre_eV": -3.27, "lower_mark_eV": -6.1, "upper_mark_eV": -0.9}, "Pt 5d": {"electrons_per_atom": 9.0, "centre_eV": -4.12, "lower_mark_eV": -6.6, "upper_mark_eV": -1.8}, "Si 3p": {"electrons_per_atom": 2.8, "centre_eV": -5.59, "lower_mark_eV": -8.0, "upper_mark_eV": -1.7}}, "states_at_the_fermi_level_per_eV_per_atom": 0.25, "mean_states_per_eV_per_atom_in_ranges_from_the_fermi_level": {"−1.5 to 0 eV": 0.41, "−0.3 to 0 eV": 0.27, "0 to 0.3 eV": 0.3, "0 to 1.5 eV": 0.71}, "shares_at_the_fermi_level_percent": {"Pt 5d": 48, "Ti 3d": 15, "Si 3p": 14, "the rest": 23}, "states_at_the_fermi_level_per_eV_per_atom_of_its_element": {"Ti 3d": 0.38, "Pt 5d": 0.17, "Si 3p": 0.18}}, "structure": {"cell": {"a": 3.956, "c": 19.527}, "sites": [["Ti", "2a", 0, 0, 0], ["Pt", "2b", 0, 0, 0.5], ["Pt", "4d", 0, 0.5, 0.25], ["Pt", "8g", 0, 0.5, 0.1006], ["Si", "4e", 0, 0, 0.3253]], "relaxed_in": "r²SCAN", "starting_structure": "a guess, made by putting other elements into another crystal's structure, and relaxing or resizing it with learned potentials"}, "ground_state": {"method": "r²SCAN", "program": "our DFT code", "energy_above_hull_meV_per_atom": 9, "magnetic_order": "none"}, "notes_on_the_results": {"notes": ["Within 1.5 eV of the Fermi level the density of states, per eV and atom and averaged over about 0.1 eV, is highest (1.36) at +1.10 eV. It stays above half of that from +0.83 to +1.48 eV. Within 1.5 eV of the Fermi level it is lowest (0.25) at the Fermi level."]}, "run_times": {"this_property": ["Our DFT code, r²SCAN single point with density of states (10 atoms, 9×9×9 k-mesh, 17×17×17 k-mesh for the density of states): 26 s on 16 vCPUs (AMD EPYC)."]}}